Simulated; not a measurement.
{"material": "Im-3m Nb(110) on P-4m2 InGaSb₂(100) [zincblende (110)]", "family": "metals on semiconductors and insulators", "design": {"substrate": "InGaSb2", "film": "Nb", "fit": 1}, "method": "One abrupt interface between two stoichiometric slabs in vacuum, at 0 K, with the film strained to the substrate. Indices are on the axes of each space group's standard setting. Each crystal was relaxed beforehand in r²SCAN+rVV10 in VASP. The learned potential PET-MAD ranked its faces and endings, and with D3 chose the arrangement, and but for magnetic metals and some other magnets set the film's thinning and inner displacements and each slab's far face, which DFT holds as they are. r²SCAN+rVV10 in our DFT code (PAW, 480 eV, dipole correction) relaxed up to 6 Å on each side of the interface, and the same atoms of each slab alone, for up to three pairs of endings. The values are those of the pair with the highest work of separation less the cost of its two cuts, which is the potential's less what the bare slabs gain in DFT. Band edges are those of the unstrained bulk crystals in HSE06, plus any spin–orbit shift from r²SCAN in VASP, lined up by the atoms' potentials in each slab's middle, and followed to the interface along any field there.", "check_against_measurements": {"summary": "The barriers were compared with published measurements on 249 pairs, whatever face was measured and with a pair's two barriers related by its measured gap, and were 0.45 eV off for electrons and 0.53 for holes (root mean square), with the largest misses on wide gaps. Their differences between two substrates under one metal beat predicting none, though for electrons only narrowly without the gaps of over 5 eV, but those between two metals on one substrate didn't: they were 0.44 eV off against 0.38, though 70% of those measured at 0.2 eV or more had the right sign. The works were compared with those of 62 pairs, mostly from liquid drops on ceramics or glass and then raised by 28% (the median by which the solid metals' calculated surface energies exceed their liquids' measured surface tensions), and were 0.76 J/m² too high on average, most of all on nitrides, SiC and diamond, and their differences were worse than predicting none (1.04 against 0.54 J/m²). The dipole is unchecked. Where two metals' barriers were calculated to differ by 0.65 eV or more, the measured difference was typically a third of that, so a ranking of metals is the calculation's, and may not hold in real contacts. The 25 electron barriers that were calculated at 0.6 eV or less, with 1.5 eV or more for holes, were 0.5 eV too low on average. About a fifth of the library was added after this comparison: most of its magnets, ordered alloys and semimetals, every crystal of over 24 atoms, and those with Pr, Nd or a noble gas. Eleven electron barriers with those metals, seven of them Cr's, were then 0.77 eV off, or 0.43 without Cr on BN, which was 2.2 eV too low. Three more were stopped unfinished.", "properties": {"electron barrier": {"bar": "missed, with an error in a change of substrate of 0.63 eV, against a bar of 0.40 and 1.31 for predicting no change", "least_change_taken_as_resolved": "0.65 eV"}, "hole barrier": {"bar": "missed, with an error in a change of substrate of 0.80 eV, against a bar of 0.40 and 1.71 for predicting no change", "least_change_taken_as_resolved": "0.8 eV"}}, "failed": {"a barrier's change between two metals on one substrate": "an error of 0.44 eV, against a bar of 0.40 and 0.38 for predicting no change", "work of separation": "an error in a change of 1.04 J/m², against a bar of 0.45 and 0.54 for predicting no change"}}, "known_limit": "Against measurements of liquid metals on crystals with a gap, this method's works of separation did worse than predicting no change. They are those of ideal, clean faces, and can be many times the measured ones, above all on diamond, SiC and nitrides.", "warnings": ["Under this face, InGaSb₂'s ordered cell has planes with unlike shares of In and Ga, where a random alloy's are alike. So its bare levels and the values belong to this ordering and ending, and needn't be the alloy's.", "InGaSb₂ is a small ordered cell, which stands for a crystal whose mixed atoms are usually disordered. Its gap and band edges may differ from a random one's by a few tenths of an eV.", "Nothing tests how far the two crystals would react in time, or whether this interface could be grown. Other faces, endings or oxygen contents can give very different values."], "caution": "Some of these results are doubtful; see the notes after them.", "substrate": {"formula": "InGaSb2", "space_group": "P-4m2", "lattice_lengths_A": [4.445, 4.445, 6.388], "face": "(100)", "cells_in_the_ending": 1, "outer_planes_before_relaxing": "GaSb, InSb at 2.2 Å", "on_the_relaxed_bare_face": "each element's outermost atom lies at a depth of 0.0 Å for Sb, 0.9 Å for Ga and 2.4 Å for In", "hse06_gap_eV": 0.11, "r2scan_rvv10_gap_without_spin_orbit_coupling_eV": 0.06, "spin_orbit_coupling_included": true, "bare_ionisation_energy_eV": 4.59, "bare_electron_affinity_eV": 4.47}, "film": {"formula": "Nb", "space_group": "Im-3m", "lattice_lengths_A": [3.294, 3.294, 3.294], "face": "(110)", "cells_in_the_ending": 1, "outer_planes_before_relaxing": "Nb, Nb at 2.3 Å", "note": "The lattice lengths are the unstrained crystal's, and the bare levels the strained film's.", "bare_work_function_eV": 4.8}, "fit": "4 cells of Nb(110) on 1 of InGaSb₂(100), with [1-10] along [010], in 28.4 Å² and 40 atoms; the film is strained by −3.0% and −4.6% in the plane and +6.1% along its normal", "values": {"electron_barrier_eV": -0.28, "hole_barrier_eV": 0.39, "work_of_separation_J_per_m2": 2.35, "shortest_distance_across_A": 2.7, "interface_dipole_eV": 0.61}, "standard_errors": {"work_of_separation_J_per_m2": 0.03, "electron_barrier_eV": 0.28, "hole_barrier_eV": 0.28, "interface_dipole_eV": 0.29, "shortest_distance_across_A": 0.06}, "definitions": {"electron_barrier_eV": "The substrate's conduction edge less the Fermi level.", "hole_barrier_eV": "The Fermi level less the substrate's valence edge.", "work_of_separation_J_per_m2": "The energy to part the interface into two relaxed slabs, with the film still strained.", "shortest_distance_across_A": "The shortest distance between an atom of the substrate and one of the film.", "interface_dipole_eV": "How far joining raises the film's levels against the substrate's, from where a common vacuum level puts them.", "standard_errors": "Rough allowances for tied endings, a field in a slab, charge in r²SCAN's bands or a semimetal's gap on the k-mesh. They aren't statistical, and leave out the method's own error."}, "search": ["the learned potential PET-MAD, with D3's dispersion, relaxed 32 placings of 2 pairs of endings, and has a work of separation of 2.37 J/m² for this one", "InGaSb₂ ends, before relaxing and in one cell of its face, in GaSb, InSb at 2.2 Å", "InGaSb₂'s indices are on its ordered cell's axes, and its (100) is the (110) face of its parent zincblende"], "other_endings": ["in the same DFT with InGaSb₂ ending in InSb, GaSb at 2.2 Å, which ranks 0.06 J/m² behind: electron barrier −0.30 eV, hole barrier 0.41 eV, dipole +0.77 eV and work of separation 2.29 J/m², with a bare ionisation energy of 4.44 eV for InGaSb₂ and Nb–In nearest across (its joined cell's furthest atom, of In, moved 0.31 Å; less sure, for charge in r²SCAN's own bands and a negative barrier)", "another pair of endings ties with the first, in this ranking or in the potential's alone, so its values could have come first"], "bonding": "shortest distance across 2.70 Å (Nb–Ga, the film's atom first); contacts within 1.17 times their covalent radii and 0.7 Å of both atoms' shortest: Nb–Ga 14.1 per nm² at 2.70–3.08 Å, Nb–Sb 14.1 per nm² at 2.83–3.13 Å", "structure": {"cell_A": [[4.445, 0.0, 0.0], [0.0, 6.388, 0.0], [0.0, 0.0, 46.08]], "symbols": "In Sb Ga Sb In Sb Ga Sb In Sb Ga Sb In Sb Ga Sb In Sb Ga Sb Nb Nb Nb Nb Nb Nb Nb Nb Nb Nb Nb Nb Nb Nb Nb Nb Nb Nb Nb Nb", "substrate_atoms": 20, "positions_from_the_learned_potential_A": [[4.44, 5.94, 7.65], [2.22, 4.46, 6.9], [2.23, 3.25, 9.28], [0.0, 1.75, 9.34], [0.0, 0.0, 11.56], [2.22, 4.68, 11.56], [2.22, 3.19, 13.78], [0.0, 1.71, 13.78], [0.0, 0.0, 16.0], [2.22, 4.68, 16.0], [2.22, 3.19, 18.23], [0.0, 1.71, 18.23], [0.0, 0.0, 20.45], [2.22, 4.68, 20.45], [2.22, 3.19, 22.65], [4.44, 1.72, 22.67], [4.43, 6.35, 24.83], [2.21, 4.65, 24.89], [2.2, 3.55, 27.3], [4.42, 1.57, 27.17], [2.19, 4.92, 39.18], [2.2, 0.13, 36.83], [2.2, 4.92, 34.37], [2.19, 0.15, 31.92], [2.19, 4.95, 29.59], [4.41, 0.13, 39.18], [4.42, 1.73, 36.83], [4.42, 0.13, 34.37], [4.42, 1.73, 31.85], [4.42, 0.03, 29.51], [2.19, 1.73, 39.18], [2.2, 3.33, 36.83], [2.2, 1.73, 34.37], [2.19, 3.29, 31.87], [2.2, 1.67, 29.37], [4.41, 3.32, 39.18], [4.42, 4.92, 36.83], [4.42, 3.33, 34.37], [4.42, 4.9, 31.94], [4.42, 3.37, 29.42]], "relaxed_positions_A": [[4.44, 5.94, 7.65], [2.22, 4.46, 6.9], [2.23, 3.25, 9.28], [0.0, 1.75, 9.34], [0.0, 0.0, 11.56], [2.22, 4.68, 11.56], [2.22, 3.19, 13.78], [0.0, 1.71, 13.78], [0.0, 0.0, 16.0], [2.22, 4.68, 16.0], [2.22, 3.19, 18.23], [0.0, 1.71, 18.23], [0.0, 0.0, 20.45], [2.22, 4.68, 20.45], [2.22, 3.19, 22.66], [4.44, 1.71, 22.67], [4.44, 6.35, 24.86], [2.21, 4.65, 24.89], [2.2, 3.54, 27.29], [4.43, 1.61, 27.17], [2.19, 4.93, 39.18], [2.2, 0.14, 36.83], [2.2, 4.93, 34.37], [2.2, 0.16, 31.93], [2.2, 4.93, 29.61], [4.42, 0.14, 39.18], [4.42, 1.74, 36.83], [4.42, 0.14, 34.37], [4.42, 1.74, 31.87], [4.42, 0.06, 29.53], [2.19, 1.74, 39.18], [2.2, 3.34, 36.83], [2.2, 1.74, 34.37], [2.2, 3.31, 31.89], [2.2, 1.67, 29.36], [4.42, 3.34, 39.18], [4.42, 4.94, 36.83], [4.42, 3.34, 34.37], [4.42, 4.92, 31.96], [4.42, 3.39, 29.42]], "largest_force_eV_per_A": 0.019}, "notes_on_the_results": {"warnings": ["r²SCAN inverts InGaSb₂'s bands, at least with spin–orbit coupling, so its shifts are those of its p and s levels at Γ, which were told apart once beforehand. Its edges are less sure for that.", "The Fermi level has reached r²SCAN's own conduction band, whose carriers hold it back, so the barriers are less sure. The edges are read just behind the relaxed atoms.", "A negative barrier's size isn't reliable, since the edges were corrected after the charge had settled, and the k-mesh misses the band's extremum. It means that there is little or no barrier, and that the other is about the gap."]}, "run_times": ["structure search with the learned potential PET-MAD and D3 (40 atoms): 117 s on 16 vCPUs (AMD EPYC).", "r²SCAN+rVV10 potentials and edges of a bulk crystal in our DFT code (4 atoms): 4 s on 16 vCPUs (AMD EPYC).", "HSE06 band edges of a bulk crystal in our DFT code (4 atoms): 6 s on 16 vCPUs (AMD EPYC).", "r²SCAN+rVV10 relaxation of a slab in our DFT code, 5 runs (20 to 40 atoms): 21 to 89 s each on 16 vCPUs (AMD EPYC, Intel Xeon).", "r²SCAN+rVV10 single point of a slab in our DFT code, 5 runs (20 to 40 atoms): 12 to 94 s each on 16 vCPUs (AMD EPYC, Intel Xeon)."]}